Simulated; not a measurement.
{"material": "amorphous Si₅₈Y₃₇Ti₅ oxide", "family": "silicate, aluminate and oxynitride glasses", "design": {"Al": 0, "Mg": 0, "Sr": 0, "La": 0, "Y": 37, "Sc": 0, "Ta": 0, "Ti": 5, "nitrogen": 0}, "nominal_atomic_percent": {"Si": 20.6, "Y": 13.14, "Ti": 1.78, "O": 64.48}, "method": "One small cell of this glass, which a learned potential quenched from the melt. r²SCAN in the DFT code relaxed the atoms without spin, in a cell whose volume the potential had set, and HSE06 was run on the result. A gap lies between a cell's highest filled and lowest empty levels at Γ, so tail and defect states count. The formation energy is from the elements' crystals and O₂ and N₂ molecules, with no correction. The quench is many orders of magnitude faster than any real melt's, and the glass has no hydrogen or pores, so a deposited film may be denser or lighter. This composition may crystallise or unmix when it is really melted.", "check_against_measurements": "None of these values has been checked against measurements.", "atoms_in_the_cell": {"O": 51, "Si": 16, "Ti": 2, "Y": 10}, "shows_crystalline_order": false, "formation_energy_ev_per_atom": -3.249, "r2scan_gap_ev": 3.707, "hse06_gap_ev": 5.075, "relaxation": {"converged": true, "steps": 6, "energy_change_ev": -0.104, "largest_force_left_ev_per_angstrom": 0.054}, "structure_from_the_learned_potential": {"cubic_cell_side_angstrom": 10.3, "positions_angstrom": {"O": [[7.832, 6.527, 4.624], [1.645, 6.103, 7.683], [7.09, 9.942, 3.86], [3.118, 1.881, 7.309], [1.532, 3.898, 5.385], [6.566, 5.091, 2.795], [3.076, 4.75, 3.492], [6.324, 5.66, 7.216], [4.244, 8.816, 10.195], [8.64, 1.726, 9.903], [4.01, 2.812, 5.033], [7.922, 3.508, 7.59], [1.353, 9.92, 3.785], [9.656, 5.462, 6.145], [8.271, 7.55, 7.148], [0.715, 2.604, 8.262], [1.55, 7.72, 9.725], [0.685, 1.034, 6.327], [0.363, 3.054, 1.464], [9.303, 2.071, 4.507], [5.239, 3.484, 7.294], [1.949, 0.084, 8.607], [4.4, 7.282, 8.004], [2.143, 2.429, 3.19], [8.28, 9.557, 9.115], [8.271, 10.111, 6.584], [0.083, 8.821, 7.914], [9.617, 0.755, 2.259], [5.43, 8.455, 2.369], [3.937, 9.817, 4.646], [5.783, 9.453, 7.98], [10.046, 7.91, 5.218], [5.339, 0.801, 2.062], [1.666, 4.98, 10.129], [7.541, 4.576, 0.282], [7.439, 9.704, 1.261], [6.954, 4.099, 5.179], [6.384, 7.471, 9.724], [2.99, 9.164, 2.138], [5.186, 3.428, 1.295], [3.887, 5.646, 5.89], [3.226, 1.926, 0.801], [5.577, 1.523, 9.797], [3.854, 6.623, 1.604], [2.68, 7.54, 4.203], [5.663, 1.285, 6.445], [5.519, 7.459, 5.517], [7.59, 2.74, 2.132], [0.374, 9.849, 0.223], [9.082, 4.475, 3.471], [9.817, 5.879, 9.321]], "Si": [[4.849, 1.804, 0.866], [8.967, 6.868, 5.764], [7.692, 5.025, 4.028], [2.753, 9.121, 3.843], [1.043, 9.165, 9.188], [6.731, 3.973, 1.534], [4.425, 2.305, 6.5], [5.246, 8.317, 8.988], [8.798, 9.042, 7.689], [4.948, 6.513, 6.704], [6.346, 9.856, 2.435], [2.668, 3.394, 4.345], [6.639, 4.096, 6.78], [1.608, 1.363, 7.614], [1.146, 6.202, 9.182], [4.103, 8.187, 1.377]], "Ti": [[9.311, 2.664, 2.773], [8.885, 0.213, 0.528]], "Y": [[4.575, 6.353, 3.715], [9.941, 3.196, 6.237], [5.849, 9.605, 5.632], [6.963, 1.093, 8.339], [9.69, 10.2, 4.702], [1.602, 0.78, 1.853], [2.71, 4.049, 1.42], [9.875, 3.619, 9.846], [7.703, 6.096, 9.004], [1.63, 6.152, 5.633]]}}, "structure_relaxed_by_dft": {"cubic_cell_side_angstrom": 10.3, "positions_angstrom": {"O": [[7.853, 6.528, 4.635], [1.674, 6.124, 7.691], [7.097, 9.934, 3.836], [3.114, 1.88, 7.305], [1.537, 3.891, 5.376], [6.575, 5.088, 2.819], [3.096, 4.741, 3.485], [6.334, 5.661, 7.245], [4.236, 8.808, 10.182], [8.624, 1.742, 9.956], [4.002, 2.781, 5.024], [7.894, 3.463, 7.597], [1.367, 9.926, 3.788], [9.673, 5.454, 6.159], [8.277, 7.535, 7.168], [0.707, 2.56, 8.278], [1.539, 7.725, 9.725], [0.699, 1.022, 6.315], [0.347, 3.085, 1.465], [9.331, 2.05, 4.499], [5.204, 3.516, 7.276], [1.969, 0.051, 8.581], [4.396, 7.278, 8.002], [2.134, 2.434, 3.181], [8.279, 9.596, 9.09], [8.277, 10.08, 6.54], [0.073, 8.827, 7.908], [9.63, 0.761, 2.243], [5.427, 8.456, 2.354], [3.958, 9.848, 4.598], [5.769, 9.468, 7.986], [10.056, 7.903, 5.224], [5.303, 0.798, 2.066], [1.653, 4.995, 10.131], [7.533, 4.545, 0.305], [7.411, 9.761, 1.233], [6.981, 4.109, 5.202], [6.386, 7.487, 9.723], [2.985, 9.157, 2.124], [5.183, 3.433, 1.335], [3.902, 5.627, 5.88], [3.219, 1.946, 0.775], [5.589, 1.567, 9.823], [3.842, 6.615, 1.603], [2.701, 7.559, 4.234], [5.672, 1.296, 6.456], [5.516, 7.467, 5.531], [7.576, 2.713, 2.173], [0.375, 9.88, 0.189], [9.085, 4.45, 3.482], [9.818, 5.887, 9.276]], "Si": [[4.834, 1.815, 0.879], [8.981, 6.859, 5.785], [7.708, 5.028, 4.044], [2.771, 9.123, 3.832], [1.035, 9.165, 9.173], [6.731, 3.959, 1.571], [4.425, 2.307, 6.5], [5.237, 8.318, 8.975], [8.794, 9.045, 7.671], [4.949, 6.512, 6.701], [6.333, 9.866, 2.421], [2.678, 3.39, 4.338], [6.63, 4.095, 6.792], [1.616, 1.337, 7.61], [1.145, 6.212, 9.176], [4.1, 8.181, 1.365]], "Ti": [[9.307, 2.651, 2.777], [8.879, 0.211, 0.507]], "Y": [[4.569, 6.373, 3.731], [9.96, 3.172, 6.229], [5.84, 9.618, 5.614], [6.949, 1.09, 8.361], [9.697, 10.175, 4.688], [1.592, 0.768, 1.854], [2.708, 4.062, 1.42], [9.884, 3.628, 9.849], [7.679, 6.086, 9.039], [1.632, 6.146, 5.643]]}}, "run_times": ["a learned potential's quench at 7 K/ps in LAMMPS, 4 melts to a run, 4 runs (397 atoms): 3,460 to 4,140 s each on 4 vCPUs (AMD EPYC).", "a learned potential's quench of 6 small cells in LAMMPS (79 atoms): 236 s on 4 vCPUs (AMD EPYC).", "r²SCAN relaxation, 6 runs (79 to 84 atoms): 36 to 75 s each on 16 vCPUs (AMD EPYC, Intel Xeon).", "r²SCAN single point, 6 runs (79 to 84 atoms): 6 to 13 s each on 16 vCPUs (AMD EPYC).", "HSE06 single point, 6 runs (79 to 84 atoms): 13 to 25 s each on 16 vCPUs (AMD EPYC, Intel Xeon)."]}